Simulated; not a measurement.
{"subject": "Segregation of In to the Σ11 (332)[1-10] symmetric tilt boundary of Cu (fcc)", "series": ["Guests at the Σ11 (332)[1-10] symmetric tilt boundary of Cu (fcc), in which the guest changes", "In at the grain boundaries of Cu (fcc), in which the boundary changes", "In at the Σ11 (332)[1-10] symmetric tilt boundary of fcc metals, in which the host changes"], "method": "Plane-wave PAW r²SCAN, at a cutoff of 450 eV, with no spin–orbit coupling, zero-point energy or entropy. The periodic cell has 248 sites and one guest for every 1.20 nm² of the boundary, 10.1 Å from its images. Its size is fixed, and its second boundary, whose atoms are held, is 12.1 Å away. The learned potential PET-MAD proposed forms at the boundary from 25 starts. r²SCAN relaxed 7 of those forms, mostly the likeliest to be lowest. The perfect crystal, in a cell of 108 sites, was searched likewise. The starts had the guest both on sites and in holes, and an atom that it replaces goes to the perfect crystal. A guest beside a vacancy wasn't tried, and a large one may lie lower there. Relaxations ran to 0.015 eV/Å, looser than the program's default, on 4 k-points with a Gaussian smearing of 0.25 eV. Each energy is a single point on 21 k-points, at a smearing of 0.15 eV, with a search for lower electronic states, extrapolated to no smearing. In those the program solves a few k-points and interpolates to the rest, which isn't its default, and the search's trials take a coarser mesh. The other cells' meshes are about as dense. The other methods are such single points on r²SCAN's lowest structures, scaled to their own volume of Cu: PBEsol (360 eV, lengths × 0.9964) and RPBE (360 eV, lengths × 1.0269). Neighbours are an element's atoms up to 1.25 times as far as its nearest. A segregation energy is a form's energy less that of the guest's lowest form in the perfect crystal, so a negative one means that the boundary binds it. Whether the guest would dissolve or precipitate isn't tested.", "known_errors": "In our tests on 14 cases in metals, twice the area moved the lowest segregation energy by 0.04 eV on average (6% of the mean size, and at most 0.20 eV), and the change in the work of separation by 0.05 eV on average (5% of the mean size, and at most 0.39 eV). Harder searches on other potentials found a form over 0.05 eV lower, in the bulk or at the boundary, in none of 40 random cases, and on the faces in 1 of 40.", "lab_check": "This sort missed its lab check, of segregation energies in metals. Differences between guests' enthalpies in one metal were off by 0.43 eV, or 139% of their measured size. The median of three of our higher-energy boundaries stood for a polycrystal. Ours is the lowest site's energy at 0 K, while a measurement is made hot, and averages over many sites.", "clean_boundary": {"method": "r²SCAN", "crystal": "fcc", "sigma": 11, "disorientation_deg": 50.48, "energy_J_m2": 0.771, "excess_volume_A": 0.24, "work_of_separation_J_m2": 2.65, "roomiest_hole_radius_A": 2.02, "roomiest_hole_radius_in_the_bulk_A": 1.79, "repeat_in_coincidence_cells": 1, "found_by": "A search of 1,352 trials on interatomic potentials, ranked by the learned PET-MAD, varied the grains' slide, the boundary's number of atoms and its repeat, at the crystal's composition. r²SCAN relaxed the lowest candidates, and this is the lowest of those that ended soundly, or the simplest that ties with it."}, "in_the_perfect_crystal": [{"form": "in place of Cu", "r²SCAN": {"site_without_the_guest": {"neighbours": "12 Cu at a mean 2.53 Å", "Voronoi_volume_A3": 11.4}, "guest_to_neighbours_A": {"Cu": [2.61, 2.62, 2.62, 2.62, 2.62, 2.62, 2.62, 2.62, 2.62, 2.62, 2.62, 2.62]}, "guest_Voronoi_volume_A3": 12.6, "largest_move_of_the_host_A": 0.09, "guest_Bader_charge_e": 0.42}}], "at_the_boundary": [{"form": "in place of Cu, 1.5 Å from the plane (the roomiest site)", "such_places_per_nm2": 6.67, "r²SCAN": {"site_without_the_guest": {"neighbours": "12 Cu at a mean 2.63 Å", "Voronoi_volume_A3": 12.9}, "guest_to_neighbours_A": {"Cu": [2.6, 2.6, 2.61, 2.61, 2.66, 2.66, 2.72, 2.72, 2.83, 2.83, 2.85, 2.97, 3.02]}, "guest_Voronoi_volume_A3": 14.3, "largest_move_of_the_host_A": 0.14, "guest_Bader_charge_e": 0.44, "segregation_energy_eV": -0.67}}, {"form": "in place of Cu, 1.1 Å from the plane", "such_places_per_nm2": 6.67, "r²SCAN": {"site_without_the_guest": {"neighbours": "11 Cu at a mean 2.56 Å", "Voronoi_volume_A3": 12.4}, "guest_to_neighbours_A": {"Cu": [2.44, 2.58, 2.58, 2.63, 2.63, 2.69, 2.7, 2.78, 2.78, 2.79, 2.83]}, "guest_Voronoi_volume_A3": 14.3, "largest_move_of_the_host_A": 0.27, "guest_Bader_charge_e": 0.46, "segregation_energy_eV": -0.41}}, {"form": "in place of Cu, 3.6 Å from the plane", "such_places_per_nm2": 6.67, "r²SCAN": {"site_without_the_guest": {"neighbours": "12 Cu at a mean 2.56 Å", "Voronoi_volume_A3": 11.9}, "guest_to_neighbours_A": {"Cu": [2.54, 2.59, 2.59, 2.61, 2.62, 2.71, 2.71, 2.74, 2.74, 2.78, 2.78, 2.82, 3.09]}, "guest_Voronoi_volume_A3": 13.5, "largest_move_of_the_host_A": 0.3, "guest_Bader_charge_e": 0.42, "segregation_energy_eV": -0.33}}, {"form": "in place of Cu, 0.7 Å from the plane", "such_places_per_nm2": 6.67, "r²SCAN": {"site_without_the_guest": {"neighbours": "12 Cu at a mean 2.55 Å", "Voronoi_volume_A3": 11.8}, "guest_to_neighbours_A": {"Cu": [2.6, 2.6, 2.6, 2.6, 2.65, 2.67, 2.67, 2.67, 2.68, 2.74, 2.76, 2.77]}, "guest_Voronoi_volume_A3": 13.6, "largest_move_of_the_host_A": 0.25, "guest_Bader_charge_e": 0.41, "segregation_energy_eV": -0.33}}, {"form": "in place of Cu, 1.4 Å from the plane", "such_places_per_nm2": 6.67, "r²SCAN": {"site_without_the_guest": {"neighbours": "12 Cu at a mean 2.54 Å", "Voronoi_volume_A3": 11.5}, "guest_to_neighbours_A": {"Cu": [2.55, 2.6, 2.6, 2.61, 2.61, 2.62, 2.62, 2.64, 2.69, 2.69, 2.82, 2.82]}, "guest_Voronoi_volume_A3": 13.2, "largest_move_of_the_host_A": 0.33, "guest_Bader_charge_e": 0.4, "segregation_energy_eV": -0.16}}, {"form": "in place of Cu, 3.3 Å from the plane", "such_places_per_nm2": 6.67, "r²SCAN": {"site_without_the_guest": {"neighbours": "12 Cu at a mean 2.54 Å", "Voronoi_volume_A3": 11.5}, "guest_to_neighbours_A": {"Cu": [2.59, 2.59, 2.61, 2.61, 2.62, 2.63, 2.63, 2.65, 2.65, 2.69, 2.69, 2.69]}, "guest_Voronoi_volume_A3": 13.0, "largest_move_of_the_host_A": 0.2, "guest_Bader_charge_e": 0.41, "segregation_energy_eV": -0.12}}, {"form": "in place of Cu, 3.0 Å from the plane (the tightest site)", "such_places_per_nm2": 6.67, "r²SCAN": {"site_without_the_guest": {"neighbours": "12 Cu at a mean 2.53 Å", "Voronoi_volume_A3": 11.4}, "guest_to_neighbours_A": {"Cu": [2.6, 2.6, 2.6, 2.6, 2.62, 2.62, 2.62, 2.64, 2.64, 2.65, 2.65, 2.66]}, "guest_Voronoi_volume_A3": 12.8, "largest_move_of_the_host_A": 0.2, "guest_Bader_charge_e": 0.42, "segregation_energy_eV": 0.0}}], "lowest_form": {"segregation_energy_eV": {"r²SCAN": -0.67, "PBEsol": -0.69, "RPBE": -0.57}, "agreement": "The methods agree on the sign. In r²SCAN, PBEsol and RPBE the boundary binds the guest. They span 0.12 eV, or 17% of the largest."}, "cohesion": {"method": "The cell is parted at the weakest cut that was found for the clean boundary (others may be as weak) by 13 Å of vacuum, with a dipole correction, and relaxed. The change in the work of separation is the guest's energy on the faces less that in its lowest form at the boundary (Rice and Wang's measure), so a positive one strengthens it and a negative one embrittles it. This is ideal brittle parting, with no plasticity, and it matters only as far as the guest gathers there. r²SCAN relaxed 4 of the potential's forms on the faces.", "lab_check": "This sort passed its lab check, of the sign of a guest's effect on cohesion in metals. Most of those measurements are loose, and the size of the change is unchecked.", "with_the_guest_in_its_lowest_form_on_or_just_under_either_face": {"form": "in place of Cu, 0.5 Å beyond the outermost plane of a face", "r²SCAN": {"site_without_the_guest": {"neighbours": "7 Cu at a mean 2.48 Å"}, "guest_off_that_site_A": 0.51, "guest_to_neighbours_A": {"Cu": [2.63, 2.63, 2.74, 2.74, 2.75, 2.75, 2.91]}, "largest_move_of_the_host_A": 0.07, "guest_Bader_charge_e": 0.31, "change_in_work_function_eV": 0.02, "segregation_energy_eV": -1.31}, "change_in_work_of_separation_eV_per_guest": {"r²SCAN": -0.65, "PBEsol": -0.61, "RPBE": -0.51}, "at_this_coverage": {"r²SCAN": {"J_m2": -0.09, "percent_of_the_clean_work": -3.3}}, "agreement": "The methods agree on the sign. In r²SCAN, PBEsol and RPBE it lowers the work of separation of the boundary. They span 0.14 eV, or 22% of the largest."}, "with_the_guest_left_where_that_cut_finds_it": {"form": "in place of Cu, 0.6 Å beneath the outermost plane of a face, though open to the vacuum", "r²SCAN": {"site_without_the_guest": {"neighbours": "9 Cu at a mean 2.52 Å"}, "guest_off_that_site_A": 0.77, "guest_to_neighbours_A": {"Cu": [2.66, 2.66, 2.66, 2.66, 2.68, 2.68, 3.14, 3.14, 3.19, 3.22]}, "largest_move_of_the_host_A": 0.08, "guest_Bader_charge_e": 0.36, "change_in_work_function_eV": -0.05, "segregation_energy_eV": -1.2}, "change_in_work_of_separation_eV_per_guest": {"r²SCAN": -0.53, "PBEsol": -0.5, "RPBE": -0.42}, "at_this_coverage": {"r²SCAN": {"J_m2": -0.07, "percent_of_the_clean_work": -2.7}}, "agreement": "The methods agree on the sign. In r²SCAN, PBEsol and RPBE it lowers the work of this parting, which isn't the easiest. They span 0.11 eV, or 21% of the largest."}}, "structure": {"about": "The lowest form at the boundary, relaxed in r²SCAN, in Å, from the guest outwards. The boundary is normal to z.", "cell": [[10.113, 0.0, 0.0], [5.057, 11.859, 0.0], [0.0, 0.0, 24.108]], "atoms": "In 0.00 0.00 0.00; Cu -1.31 -1.99 -1.05; Cu 1.31 -1.99 -1.05; Cu 2.61 0.10 -0.10; Cu -2.61 0.10 -0.11; Cu -1.30 0.86 2.15; Cu 1.30 0.86 2.15; Cu -1.29 2.40 -0.02; Cu 1.30 2.40 -0.02; Cu 1.28 1.20 -2.22; Cu -1.28 1.20 -2.23; Cu 0.00 -1.29 2.54; Cu 0.00 -0.89 -2.83; Cu 0.00 -2.91 0.79; Cu 0.00 3.00 1.99; Cu 2.53 -1.27 2.47; Cu -2.53 -1.27 2.47; Cu -2.53 -0.87 -2.81; Cu 2.54 -0.87 -2.81; Cu 0.00 3.41 -1.91; Cu -2.54 -2.93 0.80; Cu 2.54 -2.93 0.80; Cu 0.00 -4.14 -1.31; Cu -3.80 -1.90 -0.99; Cu 3.81 -1.90 -0.99; Cu -3.80 0.84 2.05; Cu 3.81 0.84 2.05; Cu -2.54 3.02 2.00; Cu 2.54 3.02 2.00; Cu -3.80 2.36 -0.02; Cu 3.80 2.36 -0.02; Cu 0.00 1.86 4.13; Cu 3.80 1.18 -2.19; Cu -3.80 1.19 -2.19; Cu -1.27 -0.30 4.41; Cu 1.27 -0.30 4.42; Cu -1.26 -3.05 -3.26; Cu 1.27 -3.05 -3.26; Cu -2.54 3.41 -1.92; Cu 2.54 3.41 -1.92; Cu 0.01 4.66 0.33; Cu -1.26 -3.57 2.80; Cu 1.26 -3.57 2.80; Cu 0.00 2.28 -4.15; Cu -1.26 0.17 -4.65; Cu 1.27 0.17 -4.65; Cu -2.54 -4.14 -1.31; Cu 2.54 -4.14 -1.31; Cu 5.06 0.10 -0.10; Cu -2.54 1.86 4.12; Cu 2.54 1.86 4.12; Cu -1.26 -5.09 0.74; Cu 1.27 -5.09 0.74; Cu -2.53 4.67 0.32; Cu 2.54 4.67 0.32; Cu 0.00 -2.52 4.71; Cu -2.53 2.28 -4.15; Cu 2.53 2.28 -4.15; Cu 0.00 -1.95 -5.16; Cu -1.26 4.06 3.76; Cu 1.27 4.06 3.76; Cu -5.06 -1.27 2.46; Cu -3.79 -0.30 4.38; Cu 3.80 -0.30 4.38; Cu -3.79 -3.03 -3.23; Cu -5.05 -0.87 -2.81; Cu 2.53 -2.51 4.69; Cu -2.53 -2.51 4.69; Cu -5.06 -2.93 0.80; Cu -3.79 -3.57 2.81; Cu -1.26 5.60 -1.60; Cu 1.26 5.60 -1.60; Cu -3.79 0.17 -4.65; Cu 3.80 0.17 -4.65; Cu -1.26 4.46 -3.83; Cu 1.27 4.46 -3.83; Cu -2.53 -1.95 -5.15; Cu 2.53 -1.95 -5.15; Cu 5.06 3.02 1.99; Cu 0.00 -5.22 -3.54; Cu 0.00 0.74 6.34; Cu 5.06 3.41 -1.91; Cu -3.79 -5.11 0.75; Cu 0.00 -5.81 2.88; Cu 0.00 1.21 -6.49; Cu -5.05 -4.12 -1.30; Cu 3.80 4.07 3.77; Cu 5.06 1.85 4.10; Cu -2.53 -5.22 -3.54; Cu 2.53 -5.22 -3.54; Cu -1.26 2.92 6.03; Cu 1.27 2.92 6.03; Cu -2.53 0.74 6.33; Cu 2.54 0.74 6.33; Cu 5.06 4.66 0.32; Cu -1.26 -1.45 6.62; Cu 1.27 -1.45 6.62; Cu 5.06 2.28 -4.14; Cu 3.79 5.60 -1.60; Cu -2.53 -5.81 2.89; Cu 2.53 -5.81 2.89; Cu -1.26 -4.15 -5.47; Cu 1.27 -4.15 -5.47; Cu -1.26 -4.74 4.97; Cu 1.27 -4.74 4.97; Cu 3.79 4.47 -3.83; Cu 1.26 3.36 -6.06; Cu -1.26 3.36 -6.06; Cu -2.53 1.21 -6.49; Cu 2.53 1.21 -6.49; Cu -1.26 -0.85 -7.09; Cu 1.27 -0.85 -7.09; Cu -5.06 -2.50 4.69; Cu -5.05 -1.95 -5.14; Cu 0.00 5.07 5.58; Cu -3.79 2.93 6.02; Cu 3.80 2.93 6.02; Cu -6.32 -3.03 -3.23; Cu -3.79 -1.45 6.60; Cu 3.79 -1.45 6.60; Cu -6.32 -3.57 2.81; Cu 0.00 -3.65 6.92; Cu -3.79 -4.14 -5.46; Cu -3.79 -4.74 4.97; Cu 3.79 3.36 -6.06; Cu -2.52 5.07 5.59; Cu 2.53 5.07 5.59; Cu 0.00 5.54 -5.75; Cu 0.00 -3.08 -7.38; Cu -5.05 -5.21 -3.53; Cu -3.79 -0.85 -7.09; Cu 3.80 -0.85 -7.09; Cu 5.06 0.74 6.32; Cu -6.31 -5.10 0.75; Cu -2.52 -3.64 6.91; Cu 2.53 -3.64 6.91; Cu -5.05 -5.81 2.89; Cu 5.06 1.21 -6.49; Cu 2.53 5.54 -5.75; Cu -2.53 5.54 -5.75; Cu -2.53 -3.08 -7.37; Cu 2.53 -3.08 -7.37; Cu 6.32 4.07 3.77; Cu -1.26 1.80 8.25; Cu 1.27 1.80 8.25; Cu 0.00 -0.38 8.54; Cu 6.33 5.60 -1.60; Cu 6.32 4.47 -3.83; Cu -1.26 2.22 -8.31; Cu 1.27 2.22 -8.31; Cu 0.00 4.00 7.94; Cu -2.53 -0.38 8.53; Cu 2.53 -0.38 8.53; Cu 5.06 5.07 5.59; Cu 0.00 4.44 -7.97; Cu 0.00 0.24 -9.17; Cu -2.53 4.00 7.94; Cu 2.53 4.00 7.94; Cu -3.79 1.80 8.24; Cu 3.80 1.80 8.24; Cu -1.26 -2.56 8.84; Cu 1.27 -2.56 8.84; Cu -5.05 -3.64 6.91; Cu -6.32 -4.14 -5.46; Cu -6.32 -4.74 4.97; Cu 6.32 3.36 -6.06; Cu -3.79 2.22 -8.31; Cu 3.79 2.22 -8.31; Cu -1.26 -5.28 -7.69; Cu 1.27 -5.28 -7.69; Cu -5.05 -3.08 -7.37; Cu 5.06 5.53 -5.76; Cu -2.53 4.44 -7.97; Cu 2.53 4.44 -7.97; Cu -1.26 -5.75 7.43; Cu 1.27 -5.75 7.43; Cu -2.53 0.24 -9.17; Cu 2.53 0.24 -9.17; Cu -1.26 -2.01 -9.25; Cu 1.27 -2.01 -9.25; Cu -5.06 -0.38 8.53; Cu -3.79 -2.56 8.83; Cu 3.79 -2.56 8.83; Cu -3.79 -5.28 -7.68; Cu -3.79 -5.75 7.42; Cu -3.79 -2.01 -9.25; Cu 3.80 -2.01 -9.25; Cu 5.06 4.00 7.94; Cu 0.00 -4.72 9.27; Cu 5.06 4.44 -7.97; Cu 5.06 0.24 -9.17; Cu 0.00 -4.31 -9.59; Cu 0.00 2.86 10.15; Cu -1.26 0.66 10.46; Cu 1.27 0.66 10.46; Cu 0.00 3.28 -10.07; Cu -2.53 -4.71 9.26; Cu 2.53 -4.71 9.26; Cu -2.53 -4.31 -9.59; Cu 2.53 -4.31 -9.59; Cu -2.53 2.86 10.15; Cu 2.53 2.86 10.15; Cu 0.00 -1.49 10.75; Cu -2.53 3.28 -10.07; Cu 2.53 3.28 -10.07; Cu -2.53 -1.49 10.75; Cu 2.53 -1.49 10.75; Cu -3.79 0.66 10.46; Cu 3.79 0.66 10.46; Cu -1.26 5.10 9.87; Cu 1.27 5.10 9.87; Cu -6.32 -5.28 -7.68; Cu -6.32 -5.75 7.42; Cu -1.26 -0.48 -11.31; Cu 1.27 -0.48 -11.31; Cu -1.26 5.45 -10.02; Cu 1.27 5.45 -10.02; Cu -5.06 -4.71 9.26; Cu 0.00 -2.65 -11.26; Cu -5.05 -4.31 -9.59; Cu 5.06 2.86 10.15; Cu 5.06 3.28 -10.07; Cu 3.79 5.09 9.87; Cu -1.26 -3.71 11.09; Cu 1.27 -3.71 11.09; Cu -2.53 -2.65 -11.26; Cu 2.53 -2.65 -11.26; Cu 0.00 1.62 -11.73; Cu -3.79 -0.48 -11.31; Cu 3.80 -0.48 -11.31; Cu -5.05 -1.49 10.75; Cu 3.79 5.45 -10.02; Cu -2.53 1.62 -11.73; Cu 2.53 1.62 -11.73; Cu -3.79 -3.71 11.08; Cu -5.05 -2.65 -11.26; Cu -1.26 3.92 12.03; Cu 1.27 3.92 12.03; Cu 6.32 5.09 9.87; Cu 5.06 1.62 -11.73; Cu 6.32 5.45 -10.02; Cu 3.79 3.92 12.03; Cu 0.00 -5.69 11.95; Cu -6.32 -3.71 11.08; Cu -2.53 -5.69 11.95; Cu 2.53 -5.69 11.95; Cu 6.32 3.92 12.03; Cu -5.05 -5.69 11.95"}, "run_times": ["relaxations with the learned potential PET-MAD, which propose the guest's sites, 3 runs (108 to 248 atoms): 190 to 292 s each on 16 vCPUs (AMD EPYC, Intel Xeon).", "r²SCAN relaxation, 4 runs (108 to 109 atoms): 95 to 339 s each on 8 vCPUs (AMD EPYC, Intel Xeon).", "r²SCAN single point, with a search for lower electronic states, in the DFT code, 2 runs (108 atoms): 354 to 466 s each on 16 vCPUs (AMD EPYC).", "PBEsol stresses of the perfect crystal, for its lattice, in the DFT code (1 atoms): 4 s on 16 vCPUs (AMD EPYC).", "PBEsol single point, with a search for lower electronic states, in the DFT code, 2 runs (108 atoms): 319 to 676 s each on 8 vCPUs (AMD EPYC, Intel Xeon).", "RPBE stresses of the perfect crystal, for its lattice, in the DFT code (1 atoms): 5 s on 16 vCPUs (AMD EPYC).", "RPBE single point, with a search for lower electronic states, in the DFT code, 2 runs (108 atoms): 466 to 721 s each on 8 vCPUs (AMD EPYC, Intel Xeon).", "r²SCAN relaxation, 9 runs (248 atoms): 231 to 1,222 s each on 16 vCPUs (AMD EPYC, Intel Xeon, Intel Xeon Platinum 8488C).", "r²SCAN single point, with a search for lower electronic states, in the DFT code (248 atoms): 1,270 s on 32 vCPUs (Intel Xeon).", "r²SCAN single point, with a search for lower electronic states, in the DFT code, 10 runs (248 atoms): 72 to 126 s each on one H100.", "PBEsol single point, with a search for lower electronic states, in the DFT code, 3 runs (248 atoms): 38 to 58 s each on one H100.", "PBEsol single point, with a search for lower electronic states, in the DFT code, 2 runs (248 atoms): 46 to 56 s each on one H200.", "RPBE single point, with a search for lower electronic states, in the DFT code, 3 runs (248 atoms): 40 to 64 s each on one H100.", "RPBE single point, with a search for lower electronic states, in the DFT code, 2 runs (248 atoms): 44 to 61 s each on one H200.", "r²SCAN relaxation (248 atoms): 18 s on one H200.", "r²SCAN relaxation, 5 runs (248 to 249 atoms): 17 to 24 s each on one H100.", "r²SCAN single point, with a search for lower electronic states, in the DFT code (248 atoms): 106 s on one H200."]}